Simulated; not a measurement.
{"material": "F-43m GaN(100) on I-42m Cu₂CdGeTe₄(001)", "family": "junctions of semiconductors and insulators", "design": {"substrate": "Cu2CdGeTe4", "film": "GaN F-43m", "fit": 1}, "method": "One abrupt interface between two stoichiometric slabs in vacuum, at 0 K, with the film strained to the substrate. Indices are on the axes of each space group's standard setting. Each crystal was relaxed beforehand in r²SCAN+rVV10 in VASP. The learned potential PET-MAD ranked its faces and endings, and with D3 chose the arrangement, and but for magnetic metals and some other magnets set the film's thinning and inner displacements and each slab's far face, which DFT holds as they are. r²SCAN+rVV10 in our DFT code (PAW, 480 eV, dipole correction) relaxed up to 6 Å on each side of the interface, and the same atoms of each slab alone, for up to three pairs of endings. The values are those of the pair with the highest work of separation less the cost of its two cuts, which is the potential's less what the bare slabs gain in DFT. Band edges are those of the unstrained bulk crystals in HSE06, plus any spin–orbit shift from r²SCAN in VASP, lined up by the atoms' potentials in each slab's middle, and followed to the interface along any field there.", "check_against_measurements": {"summary": "The valence offsets were compared with published measurements on 103 pairs, whatever face was measured, and the conduction offsets on 40, many of them derived from measured gaps. They were 0.91 and 0.93 eV off (root mean square). Half of the valence offsets were within 0.38 eV, but 19 missed by over 1 eV, and the worst by 3.9 eV. Sorted afterwards, those with a face that is said to be made neutral by a partly filled plane, or with a warning of a field, did no better than predicting no change, and those with a gap of over 6 eV were about 1.2 eV off. The work and the dipole are unchecked. About a fifth of the library was added after this comparison: most of its magnets, ordered alloys and semimetals, every crystal of over 24 atoms, and those with Pr, Nd or a noble gas.", "properties": {"valence offset": {"bar": "missed, with a mean error in a change of 0.92 eV, against a bar of 0.35 and 1.76 for predicting no change", "least_change_taken_as_resolved": "0.95 eV"}, "conduction offset": {"bar": "missed, with a mean error in a change of 0.70 eV, against a bar of 0.35 and 1.42 for predicting no change", "least_change_taken_as_resolved": "0.95 eV"}}}, "warnings": ["Spin–orbit coupling may close or invert Cu₂CdGeTe₄'s gap, which these edges don't allow for, so they may be out by a few tenths of an eV.", "Nothing tests how far the two crystals would react in time, or whether this interface could be grown. Other faces, endings or oxygen contents can give very different values."], "caution": "Some of these results are doubtful; see the notes after them.", "substrate": {"formula": "Cu2CdGeTe4", "space_group": "I-42m", "lattice_lengths_A": [6.153, 6.153, 11.938], "face": "(001)", "cells_in_the_ending": 1, "outer_planes_before_relaxing": "Cu, Te₂ at 1.3 Å, CdGe at 3.0 Å (the cut goes through a plane of Cu₂, and leaves it partly filled, with Cu)", "on_the_relaxed_bare_face": "each element's outermost atom lies at a depth of 0.0 Å for Cu, 0.1 Å for Te, 1.7 Å for Cd and 1.8 Å for Ge", "hse06_gap_eV": 0.53, "r2scan_rvv10_gap_without_spin_orbit_coupling_eV": 0.16, "spin_orbit_coupling_included": true, "bare_ionisation_energy_eV": 4.84, "bare_electron_affinity_eV": 4.31}, "film": {"formula": "GaN", "space_group": "F-43m", "lattice_lengths_A": [4.497, 4.497, 4.497], "face": "(100)", "cells_in_the_ending": 2, "outer_planes_before_relaxing": "N, Ga₂ at 1.1 Å, N₂ at 2.2 Å", "on_the_relaxed_bare_face": "each element's outermost atom lies at a depth of 0.0 Å for N and 0.7 Å for Ga", "note": "The lattice lengths are the unstrained crystal's, and the bare levels the strained film's.", "hse06_gap_eV": 3.0, "r2scan_rvv10_gap_without_spin_orbit_coupling_eV": 2.14, "spin_orbit_coupling_included": true, "bare_ionisation_energy_eV": 7.55, "bare_electron_affinity_eV": 4.54}, "fit": "4 cells of GaN(100) on 1 of Cu₂CdGeTe₄(001), with [011] along [100], in 37.9 Å² and 104 atoms; the film is strained by −3.2% and −3.2% in the plane and +3.4% along its normal", "values": {"valence_offset_eV": -2.43, "conduction_offset_eV": 0.05, "work_of_separation_J_per_m2": 1.61, "shortest_distance_across_A": 1.86, "interface_dipole_eV": 0.28, "alignment": "between types I and II, as the two conduction edges are nearly level"}, "standard_errors": {}, "definitions": {"valence_offset_eV": "The film's valence edge less the substrate's.", "conduction_offset_eV": "The film's conduction edge less the substrate's.", "work_of_separation_J_per_m2": "The energy to part the interface into two relaxed slabs, with the film still strained.", "shortest_distance_across_A": "The shortest distance between an atom of the substrate and one of the film.", "interface_dipole_eV": "How far joining raises the film's levels against the substrate's, from where a common vacuum level puts them."}, "search": ["the learned potential PET-MAD, with D3's dispersion, relaxed 32 placings of 2 pairs of endings, and has a work of separation of 1.75 J/m² for this one", "Cu₂CdGeTe₄ ends, before relaxing and in one cell of its face, in Cu, Te₂ at 1.3 Å, CdGe at 3.0 Å (the cut goes through a plane of Cu₂, and leaves it partly filled, with Cu)", "GaN(100) is made neutral by a partly filled outer plane, and ends, before relaxing and in 2 cells of its face, in N, Ga₂ at 1.1 Å, N₂ at 2.2 Å"], "other_endings": ["in the same DFT with GaN ending in Ga, N₂ at 1.1 Å, Ga₂ at 2.2 Å, which ranks 0.13 J/m² behind: valence offset −0.49 eV, conduction offset +1.99 eV, dipole −0.15 eV and work of separation 1.53 J/m², with a bare ionisation energy of 5.18 eV for GaN and N–Cu nearest across (its joined cell's furthest atom, of Cu, moved 1.80 Å; less sure, for a rearranged joined cell, a rearranged bare slab and the start of a reaction or of mixing)"], "bonding": "shortest distance across 1.86 Å (N–Cu, the film's atom first); contacts within 1.17 times their covalent radii and 0.7 Å of both atoms' shortest: N–Cu 2.6 per nm² at 1.86 Å, N–Te 2.6 per nm² at 2.10 Å, Ga–Cu 2.6 per nm² at 2.52 Å, Ga–Te 2.6 per nm² at 2.80 Å", "structure": {"cell_A": [[6.153, 0.0, 0.0], [0.0, 6.153, 0.0], [0.0, 0.0, 57.6]], "symbols": "Cu Te Te Cd Ge Te Te Cu Cu Te Te Cd Ge Te Te Cu Cu Te Te Cd Ge Te Te Cu Cu Te Te Cd Ge Te Te Cu N Ga Ga N N Ga Ga N N Ga Ga N N Ga Ga N N Ga Ga N N Ga Ga N N Ga Ga N N Ga Ga N N Ga Ga N N Ga Ga N N Ga Ga N N Ga Ga N N Ga Ga N N Ga Ga N N Ga Ga N N Ga Ga N N Ga Ga N N Ga Ga N", "substrate_atoms": 32, "positions_from_the_learned_potential_A": [[3.08, 0.03, 7.09], [1.26, 4.59, 7.13], [4.93, 1.58, 7.13], [3.07, 3.07, 8.7], [6.15, 6.15, 8.82], [4.67, 4.69, 10.43], [1.47, 1.46, 10.43], [0.0, 3.08, 11.76], [3.08, 0.0, 11.76], [4.53, 1.63, 13.1], [1.63, 4.53, 13.1], [0.0, 0.0, 14.75], [3.08, 3.08, 14.75], [1.63, 1.63, 16.39], [4.53, 4.53, 16.39], [3.08, 0.0, 17.73], [0.0, 3.08, 17.73], [1.45, 4.7, 19.07], [4.7, 1.45, 19.07], [3.08, 3.08, 20.71], [0.0, 0.0, 20.71], [4.7, 4.7, 22.36], [1.45, 1.45, 22.36], [0.0, 3.08, 23.7], [3.08, 0.0, 23.7], [4.46, 1.73, 25.05], [1.62, 4.49, 25.05], [0.25, 0.37, 26.47], [3.37, 3.5, 26.83], [2.52, 1.2, 28.0], [5.76, 4.49, 28.66], [0.39, 1.53, 29.06], [0.03, 6.01, 50.51], [4.42, 3.02, 49.28], [4.87, 6.09, 49.28], [4.64, 4.55, 48.12], [4.66, 1.47, 48.12], [0.04, 4.54, 46.96], [3.11, 4.56, 46.95], [0.03, 6.08, 45.81], [3.11, 6.09, 45.8], [4.65, 3.01, 44.64], [4.65, 6.09, 44.64], [4.65, 4.55, 43.48], [4.65, 1.47, 43.48], [3.11, 1.47, 42.32], [0.03, 1.47, 42.32], [0.03, 6.09, 41.15], [3.11, 6.09, 41.15], [4.65, 3.01, 39.99], [4.65, 6.09, 39.99], [4.65, 4.55, 38.83], [4.65, 1.47, 38.83], [0.03, 4.55, 37.67], [3.11, 4.55, 37.67], [0.03, 6.09, 36.5], [3.11, 6.09, 36.5], [4.64, 3.01, 35.36], [4.65, 6.09, 35.36], [4.64, 4.55, 34.19], [4.64, 1.47, 34.19], [3.11, 1.47, 33.02], [0.03, 1.47, 33.06], [0.04, 6.08, 31.91], [3.12, 6.08, 31.82], [1.55, 6.05, 30.72], [4.69, 6.13, 30.7], [4.79, 1.49, 29.63], [3.11, 2.93, 50.51], [1.34, 6.09, 49.28], [1.8, 3.02, 49.28], [1.57, 1.47, 48.12], [1.58, 4.55, 48.12], [3.11, 1.46, 46.96], [0.04, 1.48, 46.95], [3.11, 3.01, 45.81], [0.03, 3.01, 45.8], [1.57, 6.09, 44.64], [1.57, 3.01, 44.64], [1.57, 1.47, 43.48], [1.57, 4.55, 43.48], [0.03, 4.55, 42.32], [3.11, 4.55, 42.32], [3.11, 3.01, 41.15], [0.03, 3.01, 41.15], [1.57, 6.09, 39.99], [1.57, 3.01, 39.99], [1.57, 1.47, 38.83], [1.57, 4.55, 38.83], [3.11, 1.47, 37.67], [0.03, 1.47, 37.67], [3.11, 3.01, 36.5], [0.03, 3.01, 36.5], [1.58, 6.09, 35.36], [1.58, 3.01, 35.36], [1.59, 1.47, 34.18], [1.59, 4.55, 34.2], [0.04, 4.56, 33.08], [3.11, 4.55, 33.03], [3.1, 3.02, 31.84], [0.04, 3.03, 31.93], [4.67, 2.95, 30.76], [1.54, 3.04, 30.72], [1.49, 4.55, 29.59]], "relaxed_positions_A": [[3.08, 0.03, 7.09], [1.26, 4.59, 7.13], [4.93, 1.58, 7.13], [3.07, 3.07, 8.7], [6.15, 6.15, 8.82], [4.67, 4.69, 10.43], [1.47, 1.46, 10.43], [0.0, 3.08, 11.76], [3.08, 0.0, 11.76], [4.53, 1.63, 13.1], [1.63, 4.53, 13.1], [0.0, 0.0, 14.75], [3.08, 3.08, 14.75], [1.63, 1.63, 16.39], [4.53, 4.53, 16.39], [3.08, 0.0, 17.73], [0.0, 3.08, 17.73], [1.45, 4.7, 19.07], [4.7, 1.45, 19.07], [3.08, 3.08, 20.71], [0.0, 0.0, 20.71], [4.7, 4.7, 22.36], [1.45, 1.45, 22.36], [0.0, 3.08, 23.7], [3.08, 0.0, 23.7], [4.45, 1.74, 25.04], [1.6, 4.5, 25.07], [0.29, 0.44, 26.44], [3.41, 3.56, 26.82], [2.58, 1.22, 27.97], [5.76, 4.46, 28.66], [0.43, 1.54, 29.05], [0.04, 6.01, 50.54], [4.42, 3.02, 49.3], [4.88, 6.09, 49.31], [4.65, 4.55, 48.15], [4.66, 1.47, 48.15], [0.04, 4.54, 46.98], [3.12, 4.56, 46.98], [0.04, 6.08, 45.83], [3.11, 6.09, 45.82], [4.65, 3.01, 44.67], [4.65, 6.08, 44.67], [4.65, 4.55, 43.5], [4.65, 1.47, 43.5], [3.11, 1.47, 42.34], [0.04, 1.47, 42.34], [0.04, 6.08, 41.18], [3.11, 6.08, 41.18], [4.65, 3.01, 40.02], [4.65, 6.08, 40.02], [4.65, 4.55, 38.86], [4.65, 1.47, 38.86], [0.04, 4.55, 37.69], [3.11, 4.55, 37.69], [0.04, 6.08, 36.53], [3.11, 6.08, 36.53], [4.65, 3.01, 35.37], [4.65, 6.09, 35.38], [4.64, 4.55, 34.21], [4.64, 1.47, 34.21], [3.12, 1.46, 33.04], [0.03, 1.47, 33.07], [0.04, 6.07, 31.94], [3.11, 6.08, 31.85], [1.55, 6.08, 30.71], [4.68, 6.12, 30.72], [4.83, 1.47, 29.65], [3.11, 2.93, 50.54], [1.35, 6.09, 49.3], [1.8, 3.02, 49.31], [1.57, 1.47, 48.15], [1.58, 4.55, 48.15], [3.12, 1.46, 46.98], [0.04, 1.48, 46.98], [3.11, 3.0, 45.83], [0.04, 3.01, 45.82], [1.58, 6.08, 44.67], [1.58, 3.01, 44.67], [1.58, 1.47, 43.5], [1.58, 4.55, 43.5], [0.04, 4.55, 42.34], [3.11, 4.55, 42.34], [3.11, 3.01, 41.18], [0.04, 3.01, 41.18], [1.58, 6.08, 40.02], [1.58, 3.01, 40.02], [1.58, 1.47, 38.86], [1.58, 4.55, 38.86], [3.11, 1.47, 37.69], [0.04, 1.47, 37.69], [3.11, 3.01, 36.53], [0.04, 3.01, 36.53], [1.58, 6.09, 35.38], [1.58, 3.0, 35.38], [1.59, 1.47, 34.21], [1.59, 4.55, 34.23], [0.05, 4.55, 33.09], [3.11, 4.55, 33.04], [3.11, 3.01, 31.86], [0.04, 3.02, 31.96], [4.68, 2.95, 30.75], [1.55, 3.04, 30.73], [1.48, 4.55, 29.6]], "largest_force_eV_per_A": 0.042}, "notes_on_the_results": {"known_limit": "Our DFT code often warns that a k-mesh, which is shifted off Γ, lacks the crystal's symmetry. For 107 bulk crystals with that warning, the HSE06 gaps were within 0.1 eV of VASP's. Its effect on the slabs is untested. ", "warnings": ["Cu₂CdGeTe₄'s bare levels, and so the dipole, are those of its partly filled plane, and may be far from a real surface's. So may the line-up, where the crystals hardly bond.", "Alone, the slab of GaN has states deep in its gap, as a face that isn't fully reconstructed does. Its bare levels, the dipole and the work may therefore be far from a real surface's, and so may the line-up where the crystals hardly bond.", "The joined cell has rearranged, moving an atom of Cu in Cu₂CdGeTe₄ by 1.7 Å, and another search could end elsewhere.", "Alone, the slab of Cu₂CdGeTe₄ has rearranged, moving an atom of Cu by 1.3 Å. Its bare levels are that slab's, and the work is measured against it."]}, "run_times": ["structure search with the learned potential PET-MAD and D3 (104 atoms): 193 s on 16 vCPUs (Intel Xeon).", "r²SCAN+rVV10 potentials and edges of a bulk crystal in our DFT code, 2 runs (2 to 8 atoms): 6 to 7 s each on 16 vCPUs (AMD EPYC).", "HSE06 band edges of a bulk crystal in our DFT code, 2 runs (2 to 8 atoms): 4 to 37 s each on 16 vCPUs (AMD EPYC).", "r²SCAN+rVV10 relaxation of a slab in our DFT code, 5 runs (32 to 104 atoms): 72 to 856 s each on 16 vCPUs (AMD EPYC, Intel Xeon).", "r²SCAN+rVV10 single point of a slab in our DFT code, 5 runs (32 to 104 atoms): 28 to 235 s each on 16 vCPUs (AMD EPYC, Intel Xeon)."]}